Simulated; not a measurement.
{"property": "how strain changes a point defect's energies", "host": "zinc-blende BN", "formula": "BN", "defect": "Be on a site of B paired with S on a site of N", "symbol": "Be_B–S_N", "method": "Plane-wave PAW DFT, in a supercell of 256 sites with one k-point away from Γ, Gaussian smearing of 0.01 eV and no symmetry, at 0 K and without vibrations, dispersion or spin–orbit coupling. Each charge starts from its own lowest site, structure and spin, which a search of many sites, rebonded shapes and random moves had found in r²SCAN and HSE06, without strain and with an older build. HSE06 relaxed the atoms to 0.005 eV/Å without strain, and to 0.01 at each strain of the series. DD-r²SCAN and r²SCAN each moved the atoms again, without strain. Each method has its own lattice and elastic constants, and its cutoff's middle is 510 eV in HSE06, 570 eV in DD-r²SCAN and 570 eV in r²SCAN. DD-r²SCAN is a dielectric-dependent global hybrid on r²SCAN, whose 22.4% of exact exchange is the inverse of r²SCAN's optical permittivity. G₀W₀ gives only the slope of the host's gap, on r²SCAN's orbitals and lattice and among 6×6×6 k-points. Each relaxed cell was searched for lower electronic states. A strained one starts from the unstrained structure and magnetic order, so another form may come lower under strain. Dipoles come from the stress less the perfect supercell's, averaged over the defect's own symmetry.", "known_error": "Against measurements, and as a share of their mean size, HSE06 missed the volumes of 12 dopants in Si, Ge, GaAs and diamond by 20% on average, the pressure shifts of 16 levels in Si, Ge, GaAs and InP by 19%, and the traceless dipoles of 6 defects in Si and diamond by 26%, with every clear sign right. Most of those levels' shifts are largely the band's own. No other host was checked, and so no oxide or nitride.", "definitions": "Strain and stress are positive in tension. The conventional cell's a lies along x and its b in the plane of x and y, and tensors are listed as xx, yy, zz, yz, xz and xy. The elastic dipole is minus the formation energy's slope in the strain, with the atoms' chemical potentials fixed. The relaxation volume is that energy's slope in the pressure, where 1 Å³ is 6.24 meV/GPa. It's the crystal's change of volume at a fixed number of sites. An atom's listed neighbours are only its nearest, and may leave out bonds that are over about a tenth longer. Under biaxial strain the crystal is a film on the named plane with a free face, and under uniaxial stress a bar along the named direction with free sides, both by linear elasticity. Slopes are for the printed orientation under each equivalent plane or direction. The series takes at each sign the one that lowers the energy most, as if the defect could turn.", "notes": [], "host_crystal": {"space_group": "F-43m", "a_b_c_Å": {"HSE06": [3.596, 3.596, 3.596], "DD-r²SCAN": [3.592, 3.592, 3.592], "r²SCAN": [3.61, 3.61, 3.61]}, "volume_per_atom_Å3": {"HSE06": 5.81, "DD-r²SCAN": 5.79, "r²SCAN": 5.88}, "bulk_modulus_GPa": {"HSE06": 404, "DD-r²SCAN": 411, "r²SCAN": 390}, "elastic_constants_in_HSE06_GPa": {"C11": 841, "C12": 186, "C44": 482}, "band_gap_eV": {"HSE06": 5.8, "DD-r²SCAN": 6.7, "r²SCAN": 5.0}, "gap_under_pressure_meV_per_GPa": {"HSE06": 3.3, "DD-r²SCAN": 3.8, "r²SCAN": 3.3, "G₀W₀": 5.0}}, "states": [{"charge": 0, "net_spin_μB": 0, "structure_in_HSE06": {"point_group_within_0.04_Å": "3m", "in_words": "One Be has 3 N at 1.60 Å and 1 S at 1.85 Å, and lies 0.31 Å from a site of B, which in the perfect crystal has 4 neighbours at a mean 1.56 Å. One S has 3 B at 1.77 Å and 1 Be at 1.85 Å, and lies on a site of N, which in the perfect crystal has 4 neighbours at a mean 1.56 Å.", "nearest_atoms_Å": ["Be 0.53 -0.53 -0.53", "S -0.53 0.53 0.53", "N -0.60 -1.34 -1.34", "N 1.34 0.60 -1.34", "N 1.34 -1.34 0.60", "B -1.56 1.56 -0.47", "B 0.47 1.56 1.56", "B -1.56 -0.47 1.56"]}, "Bader_charges_and_volumes_in_HSE06": "Be +1.67 e and 1.3 Å³; S -1.44 e and 13.9 Å³; the perfect host's B +2.24 e and 1.5 Å³; the perfect host's N -2.24 e and 10.1 Å³", "elastic_dipole_eV": {"HSE06": [28.0, 28.0, 28.0, -1.5, 1.5, 1.5], "DD-r²SCAN": [28.7, 28.7, 28.7, -1.6, 1.6, 1.6], "r²SCAN": [27.7, 27.7, 27.7, -1.5, 1.5, 1.5]}, "relaxation_volume_Å3": {"HSE06": 11.1, "DD-r²SCAN": 11.2, "r²SCAN": 11.4}, "slopes_of_the_formation_energy": {"meV_per_%_of_biaxial_strain": {"(0 0 1), (0 1 0), (1 0 0)": {"HSE06": -437, "DD-r²SCAN": -451, "r²SCAN": -438}}, "meV_per_%_of_strain_under_uniaxial_stress": {"[1 1 0], [0 1 -1], [1 0 1]": {"HSE06": -236, "DD-r²SCAN": -243, "r²SCAN": -235}, "[1 -1 0], [1 0 -1], [0 1 1]": {"HSE06": -205, "DD-r²SCAN": -212, "r²SCAN": -205}}}}], "agreement_of_the_methods": "Each of the defect's volumes and slopes has 3 methods. Of the 4 that aren't close to zero, they agree on every sign, and their range is a median 3% of the largest size.", "series_in_HSE06": {"hydrostatic_pressure": {"volume_change_%": [-1.5, 0.0, 1.5], "pressure_GPa": [6.24, 0.0, -5.89], "band_gap_eV": [5.824, 5.805, 5.784], "charge_0": {"change_in_formation_energy_meV": [424, 0, -416], "mean_distance_from_Be_to_its_3_nearest_N_Å": [1.596, 1.605, 1.614], "mean_distance_from_S_to_its_3_nearest_B_Å": [1.762, 1.77, 1.778]}}, "biaxial_strain_on_(0 0 1)_unless_another_is_named": {"strain_%": [-2.0, -1.0, 0.0, 1.0, 2.0], "stress_GPa": [-20.32, -9.8, 0.0, 9.12, 17.6], "volume_change_per_unit_strain": 1.56, "band_gap_eV": [5.566, 5.687, 5.805, 5.522, 5.257], "charge_0": {"change_in_formation_energy_meV": [883, 439, 0, -434, -864], "mean_distance_from_Be_to_its_3_nearest_N_Å": [1.587, 1.596, 1.605, 1.615, 1.624], "mean_distance_from_S_to_its_3_nearest_B_Å": [1.753, 1.762, 1.77, 1.778, 1.787]}}, "uniaxial_stress_along_[1 1 0]_unless_another_is_named": {"strain_%": [-1.0, 0.0, 1.0], "stress_GPa": [-9.84, 0.0, 9.25], "volume_change_per_unit_strain": 0.79, "band_gap_eV": [5.718, 5.805, 5.655], "charge_0": {"direction": ["[1 -1 0]", null, "[1 1 0]"], "change_in_formation_energy_meV": [206, 0, -234], "mean_distance_from_Be_to_its_3_nearest_N_Å": [1.603, 1.605, 1.612], "mean_distance_from_S_to_its_3_nearest_B_Å": [1.767, 1.77, 1.775]}}}, "run_times": ["HSE06 relaxation and search for lower states of the perfect supercell, in the DFT code (256 atoms): 29 s on one H200.", "HSE06 relaxation and search for lower states, in the DFT code (256 atoms): 30 s on one H100.", "HSE06 relaxations and searches for lower states under strain of the perfect supercell, in the DFT code (256 atoms): 44 s on one H100.", "HSE06 relaxations and searches for lower states under strain of the perfect supercell, in the DFT code, 3 runs (256 atoms): 42 to 103 s each on one H200.", "HSE06 relaxations and searches for lower states under strain, in the DFT code (256 atoms): 184 s on one H100.", "DD-r²SCAN relaxation and search for lower states of the perfect supercell, in the DFT code (256 atoms): 29 s on one H200.", "DD-r²SCAN relaxation and search for lower states, in the DFT code (256 atoms): 39 s on one H100.", "r²SCAN relaxation and search for lower states of the perfect supercell, in the DFT code (256 atoms): 100 s on 8 vCPUs (AMD EPYC).", "r²SCAN relaxation and search for lower states, in the DFT code (256 atoms): 161 s on 8 vCPUs (AMD EPYC 9755)."]}